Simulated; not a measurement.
{"material": "Fm-3m HfO₂(110) on R-3c Ga₂O₃(01-12)", "family": "junctions of semiconductors and insulators", "design": {"substrate": "Ga2O3 R-3c", "film": "HfO2 Fm-3m", "fit": 1}, "method": "One abrupt interface between two stoichiometric slabs in vacuum, at 0 K, with the film strained to the substrate. Indices are on the axes of each space group's standard setting. Each crystal was relaxed beforehand in r²SCAN+rVV10 in VASP. The learned potential PET-MAD ranked its faces and endings, and with D3 chose the arrangement, and but for magnetic metals and some other magnets set the film's thinning and inner displacements and each slab's far face, which DFT holds as they are. r²SCAN+rVV10 in our DFT code (PAW, 480 eV, dipole correction) relaxed up to 6 Å on each side of the interface, and the same atoms of each slab alone, for up to three pairs of endings. The values are those of the pair with the highest work of separation less the cost of its two cuts, which is the potential's less what the bare slabs gain in DFT. Band edges are those of the unstrained bulk crystals in HSE06, plus any spin–orbit shift from r²SCAN in VASP, lined up by the atoms' potentials in each slab's middle, and followed to the interface along any field there.", "check_against_measurements": {"summary": "The valence offsets were compared with published measurements on 103 pairs, whatever face was measured, and the conduction offsets on 40, many of them derived from measured gaps. They were 0.91 and 0.93 eV off (root mean square). Half of the valence offsets were within 0.38 eV, but 19 missed by over 1 eV, and the worst by 3.9 eV. Sorted afterwards, those with a face that is said to be made neutral by a partly filled plane, or with a warning of a field, did no better than predicting no change, and those with a gap of over 6 eV were about 1.2 eV off. The work and the dipole are unchecked. About a fifth of the library was added after this comparison: most of its magnets, ordered alloys and semimetals, every crystal of over 24 atoms, and those with Pr, Nd or a noble gas.", "properties": {"valence offset": {"bar": "missed, with a mean error in a change of 0.92 eV, against a bar of 0.35 and 1.76 for predicting no change", "least_change_taken_as_resolved": "0.95 eV"}, "conduction offset": {"bar": "missed, with a mean error in a change of 0.70 eV, against a bar of 0.35 and 1.42 for predicting no change", "least_change_taken_as_resolved": "0.95 eV"}}}, "known_limit": "Our DFT code often warns that a k-mesh, which is shifted off Γ, lacks the crystal's symmetry. For 107 bulk crystals with that warning, the HSE06 gaps were within 0.1 eV of VASP's. Its effect on the slabs is untested.", "warnings": ["Nothing tests how far the two crystals would react in time, or whether this interface could be grown. Other faces, endings or oxygen contents can give very different values."], "substrate": {"formula": "Ga2O3", "space_group": "R-3c", "lattice_lengths_A": [4.985, 4.985, 13.421], "face": "(01-12)", "cells_in_the_ending": 1, "outer_planes_before_relaxing": "O₂, Ga₂ at 0.3 Å, O₂ at 1.1 Å, Ga₂ at 1.9 Å", "on_the_relaxed_bare_face": "each element's outermost atom lies at a depth of 0.0 Å for O and 0.4 Å for Ga", "hse06_gap_eV": 4.63, "r2scan_rvv10_gap_without_spin_orbit_coupling_eV": 3.53, "spin_orbit_coupling_included": true, "bare_ionisation_energy_eV": 8.15, "bare_electron_affinity_eV": 3.52}, "film": {"formula": "HfO2", "space_group": "Fm-3m", "lattice_lengths_A": [5.038, 5.038, 5.038], "face": "(110)", "cells_in_the_ending": 1, "outer_planes_before_relaxing": "HfO₂, HfO₂ at 1.8 Å", "on_the_relaxed_bare_face": "each element's outermost atom lies at a depth of 0.0 Å for O and 0.3 Å for Hf", "note": "The lattice lengths are the unstrained crystal's, and the bare levels the strained film's.", "hse06_gap_eV": 5.43, "r2scan_rvv10_gap_without_spin_orbit_coupling_eV": 4.29, "spin_orbit_coupling_included": true, "bare_ionisation_energy_eV": 6.48, "bare_electron_affinity_eV": 1.05}, "fit": "3 cells of HfO₂(110) on 2 of Ga₂O₃(01-12), with [001] along [2-1-10], in 53.0 Å² and 199 atoms; the film is strained by −0.4% and −1.0% in the plane and +0.7% along its normal", "values": {"valence_offset_eV": 0.67, "conduction_offset_eV": 1.47, "work_of_separation_J_per_m2": 2.16, "shortest_distance_across_A": 1.88, "interface_dipole_eV": -1.0, "alignment": "staggered (type II), with the lower conduction edge in Ga₂O₃ and the higher valence edge in HfO₂"}, "standard_errors": {}, "definitions": {"valence_offset_eV": "The film's valence edge less the substrate's.", "conduction_offset_eV": "The film's conduction edge less the substrate's.", "work_of_separation_J_per_m2": "The energy to part the interface into two relaxed slabs, with the film still strained.", "shortest_distance_across_A": "The shortest distance between an atom of the substrate and one of the film.", "interface_dipole_eV": "How far joining raises the film's levels against the substrate's, from where a common vacuum level puts them."}, "search": ["the learned potential PET-MAD, with D3's dispersion, relaxed 32 placings, and has a work of separation of 2.14 J/m² for this one", "Ga₂O₃ ends, before relaxing and in one cell of its face, in O₂, Ga₂ at 0.3 Å, O₂ at 1.1 Å, Ga₂ at 1.9 Å", "HfO₂ ends, before relaxing and in one cell of its face, in HfO₂, HfO₂ at 1.8 Å"], "other_endings": [], "bonding": "shortest distance across 1.88 Å (O–Ga, the film's atom first); contacts within 1.17 times their covalent radii and 0.7 Å of both atoms' shortest: O–Ga 5.7 per nm² at 1.88–1.91 Å, Hf–O 7.5 per nm² at 2.10–2.79 Å", "structure": {"cell_A": [[4.985, 0.0, 0.0], [0.0, 10.639, 0.0], [0.0, 0.0, 50.4]], "symbols": "O O Ga Ga O O Ga Ga O O O O Ga Ga O O Ga Ga O O O O Ga Ga O O Ga Ga O O O O Ga Ga O O Ga Ga O O O O Ga Ga O O Ga Ga O O O O Ga Ga O O Ga Ga O O O O Ga Ga O O Ga Ga O O O O Ga Ga O O Ga Ga O O O O Ga Ga O O Ga Ga O O O O Ga Ga O O Ga Ga O O Hf O O Hf O O Hf O O Hf O O Hf O O Hf O O Hf O O Hf O O Hf O O Hf O O Hf O O Hf O O Hf O O Hf O O Hf O O Hf O O Hf O O Hf O O Hf O O Hf O O Hf O O Hf O O Hf O O Hf O O Hf O O Hf O O Hf O O Hf O O Hf O O Hf O O Hf O O Hf O O Hf O O", "substrate_atoms": 100, "positions_from_the_learned_potential_A": [[0.73, 3.52, 6.74], [1.76, 0.87, 6.74], [2.32, 2.64, 7.17], [0.18, 5.3, 7.17], [4.03, 1.43, 7.73], [3.45, 4.09, 7.73], [4.94, 2.93, 8.54], [2.54, 0.27, 8.54], [1.71, 2.19, 8.97], [0.78, 4.85, 8.97], [3.26, 0.43, 10.33], [4.22, 3.09, 10.33], [0.0, 4.99, 10.7], [2.49, 2.33, 10.7], [1.51, 3.79, 11.46], [0.98, 1.13, 11.46], [2.49, 5.26, 12.22], [4.99, 2.6, 12.22], [4.23, 4.5, 12.56], [3.25, 1.84, 12.56], [0.76, 2.76, 13.99], [1.74, 0.1, 13.99], [2.49, 2.0, 14.32], [4.99, 4.66, 14.32], [4.01, 0.81, 15.09], [3.47, 3.47, 15.09], [4.99, 2.28, 15.85], [2.49, 4.94, 15.85], [1.74, 1.52, 16.19], [0.76, 4.18, 16.19], [3.25, 5.1, 17.62], [4.23, 2.44, 17.62], [4.99, 4.33, 17.95], [2.49, 1.67, 17.95], [1.52, 3.15, 18.68], [0.99, 0.46, 18.69], [2.48, 4.63, 19.46], [4.97, 1.94, 19.39], [4.22, 3.87, 19.82], [3.26, 1.16, 19.78], [0.76, 2.01, 21.06], [1.71, 4.79, 21.19], [2.44, 1.3, 21.49], [4.94, 4.16, 21.55], [4.01, 0.12, 22.41], [3.38, 2.73, 22.25], [4.98, 1.69, 22.75], [2.4, 4.14, 23.09], [1.6, 1.01, 23.54], [0.61, 3.43, 23.19], [0.73, 8.84, 6.74], [1.76, 6.18, 6.74], [2.32, 7.96, 7.17], [0.18, 10.62, 7.17], [4.03, 6.75, 7.73], [3.45, 9.41, 7.73], [4.94, 8.25, 8.54], [2.54, 5.59, 8.54], [1.71, 7.51, 8.97], [0.78, 10.17, 8.97], [3.26, 5.75, 10.33], [4.22, 8.41, 10.33], [0.0, 10.3, 10.7], [2.49, 7.65, 10.7], [1.51, 9.11, 11.46], [0.98, 6.45, 11.46], [2.49, 10.58, 12.22], [4.99, 7.92, 12.22], [4.23, 9.82, 12.56], [3.25, 7.16, 12.56], [0.76, 8.08, 13.99], [1.74, 5.42, 13.99], [2.49, 7.32, 14.32], [4.99, 9.98, 14.32], [4.01, 6.13, 15.09], [3.47, 8.79, 15.09], [4.99, 7.6, 15.85], [2.49, 10.26, 15.85], [1.74, 6.84, 16.19], [0.76, 9.5, 16.19], [3.25, 10.42, 17.62], [4.23, 7.76, 17.62], [4.99, 9.65, 17.95], [2.49, 6.99, 17.95], [1.51, 8.45, 18.74], [0.97, 5.82, 18.71], [2.51, 9.9, 19.49], [4.98, 7.28, 19.51], [4.24, 9.16, 19.88], [3.25, 6.52, 19.87], [0.74, 7.4, 21.3], [1.77, 10.08, 21.3], [2.46, 6.64, 21.67], [0.06, 9.25, 21.67], [3.88, 5.46, 22.48], [3.49, 8.11, 22.54], [4.9, 6.95, 23.29], [2.59, 9.74, 23.28], [1.53, 5.91, 23.52], [0.9, 8.8, 23.52], [0.87, 5.27, 43.34], [2.14, 3.5, 43.59], [4.73, 3.5, 43.66], [3.4, 3.5, 41.99], [4.55, 5.27, 41.78], [2.07, 1.73, 41.74], [1.23, 1.73, 39.8], [2.7, 3.5, 39.96], [0.2, 3.5, 39.84], [3.7, 3.5, 38.1], [4.95, 1.73, 38.1], [2.45, 5.28, 38.1], [1.21, 1.73, 36.3], [2.46, 3.5, 36.3], [4.95, 3.5, 36.3], [3.7, 3.5, 34.51], [4.95, 1.73, 34.51], [2.45, 1.73, 34.51], [1.21, 1.73, 32.72], [2.46, 3.5, 32.72], [4.95, 3.5, 32.72], [3.7, 3.5, 30.92], [4.95, 1.73, 30.92], [2.45, 1.73, 30.92], [1.19, 1.69, 29.21], [2.47, 3.34, 29.08], [4.93, 3.6, 29.13], [3.84, 3.49, 27.34], [0.15, 1.76, 27.45], [2.74, 1.71, 26.77], [1.27, 1.93, 25.45], [2.51, 3.74, 24.97], [0.08, 3.52, 25.72], [0.87, 8.82, 43.34], [2.14, 7.05, 43.59], [4.73, 7.05, 43.66], [3.4, 7.05, 41.99], [4.55, 8.82, 41.78], [2.07, 5.27, 41.74], [1.23, 5.28, 39.8], [2.7, 7.05, 39.96], [0.2, 7.05, 39.84], [3.7, 7.05, 38.1], [4.95, 5.28, 38.1], [2.45, 8.82, 38.1], [1.21, 5.28, 36.3], [2.46, 7.05, 36.3], [4.95, 7.05, 36.3], [3.7, 7.05, 34.51], [4.95, 5.28, 34.51], [2.45, 5.28, 34.51], [1.21, 5.28, 32.72], [2.46, 7.05, 32.72], [4.95, 7.05, 32.72], [3.7, 7.05, 30.92], [4.95, 5.28, 30.92], [2.45, 5.28, 30.92], [1.22, 5.3, 29.12], [2.57, 7.0, 29.04], [0.09, 7.07, 29.22], [3.66, 7.04, 27.25], [4.95, 5.42, 27.33], [2.43, 5.06, 27.3], [1.23, 5.31, 25.57], [2.28, 7.06, 25.83], [4.81, 6.95, 25.21], [0.87, 1.73, 43.34], [2.14, 10.59, 43.59], [4.73, 10.59, 43.66], [3.4, 10.59, 41.99], [4.55, 1.73, 41.78], [2.07, 8.82, 41.74], [1.23, 8.82, 39.8], [2.7, 10.59, 39.96], [0.2, 10.6, 39.84], [3.7, 10.6, 38.1], [4.95, 8.82, 38.1], [2.45, 1.73, 38.1], [1.21, 8.82, 36.3], [2.46, 10.6, 36.3], [4.95, 10.6, 36.3], [3.7, 10.6, 34.51], [4.95, 8.82, 34.51], [2.45, 8.82, 34.51], [1.21, 8.82, 32.72], [2.46, 10.6, 32.72], [4.95, 10.6, 32.72], [3.7, 10.6, 30.92], [4.95, 8.82, 30.92], [2.45, 8.82, 30.92], [1.23, 8.83, 29.12], [2.51, 0.13, 29.1], [4.95, 10.49, 29.07], [3.84, 10.57, 27.14], [4.92, 8.67, 27.26], [2.43, 9.0, 27.42], [1.19, 8.78, 25.6], [2.91, 9.8, 25.13], [0.34, 0.07, 25.71]], "relaxed_positions_A": [[0.73, 3.52, 6.74], [1.76, 0.87, 6.74], [2.32, 2.64, 7.17], [0.18, 5.3, 7.17], [4.03, 1.43, 7.73], [3.45, 4.09, 7.73], [4.94, 2.93, 8.54], [2.54, 0.27, 8.54], [1.71, 2.19, 8.97], [0.78, 4.85, 8.97], [3.26, 0.43, 10.33], [4.22, 3.09, 10.33], [0.0, 4.99, 10.7], [2.49, 2.33, 10.7], [1.51, 3.79, 11.46], [0.98, 1.13, 11.46], [2.49, 5.26, 12.22], [4.99, 2.6, 12.22], [4.23, 4.5, 12.56], [3.25, 1.84, 12.56], [0.76, 2.76, 13.99], [1.74, 0.1, 13.99], [2.49, 2.0, 14.32], [4.99, 4.66, 14.32], [4.01, 0.81, 15.09], [3.47, 3.47, 15.09], [4.99, 2.28, 15.85], [2.49, 4.94, 15.85], [1.74, 1.52, 16.19], [0.76, 4.18, 16.19], [3.25, 5.1, 17.62], [4.23, 2.44, 17.62], [4.99, 4.33, 17.95], [2.49, 1.67, 17.95], [1.52, 3.15, 18.68], [0.99, 0.46, 18.69], [2.48, 4.63, 19.46], [4.97, 1.94, 19.39], [4.22, 3.87, 19.82], [3.26, 1.16, 19.78], [0.77, 2.01, 21.06], [1.72, 4.79, 21.18], [2.45, 1.3, 21.49], [4.95, 4.16, 21.55], [4.01, 0.12, 22.4], [3.39, 2.73, 22.25], [4.98, 1.7, 22.74], [2.41, 4.14, 23.09], [1.61, 1.01, 23.52], [0.62, 3.43, 23.18], [0.73, 8.84, 6.74], [1.76, 6.18, 6.74], [2.32, 7.96, 7.17], [0.18, 10.62, 7.17], [4.03, 6.75, 7.73], [3.45, 9.41, 7.73], [4.94, 8.25, 8.54], [2.54, 5.59, 8.54], [1.71, 7.51, 8.97], [0.78, 10.17, 8.97], [3.26, 5.75, 10.33], [4.22, 8.41, 10.33], [0.0, 10.3, 10.7], [2.49, 7.65, 10.7], [1.51, 9.11, 11.46], [0.98, 6.45, 11.46], [2.49, 10.58, 12.22], [4.99, 7.92, 12.22], [4.23, 9.82, 12.56], [3.25, 7.16, 12.56], [0.76, 8.08, 13.99], [1.74, 5.42, 13.99], [2.49, 7.32, 14.32], [4.99, 9.98, 14.32], [4.01, 6.13, 15.09], [3.47, 8.79, 15.09], [4.99, 7.6, 15.85], [2.49, 10.26, 15.85], [1.74, 6.84, 16.19], [0.76, 9.5, 16.19], [3.25, 10.42, 17.62], [4.23, 7.76, 17.62], [4.99, 9.65, 17.95], [2.49, 6.99, 17.95], [1.51, 8.46, 18.73], [0.97, 5.82, 18.71], [2.51, 9.9, 19.49], [4.98, 7.28, 19.51], [4.25, 9.16, 19.88], [3.25, 6.53, 19.87], [0.74, 7.41, 21.29], [1.77, 10.08, 21.29], [2.46, 6.64, 21.68], [0.06, 9.25, 21.67], [3.89, 5.47, 22.47], [3.49, 8.11, 22.53], [4.9, 6.96, 23.29], [2.6, 9.74, 23.27], [1.54, 5.93, 23.5], [0.89, 8.81, 23.51], [0.87, 5.28, 43.32], [2.15, 3.51, 43.58], [4.73, 3.51, 43.65], [3.41, 3.51, 41.98], [4.55, 5.28, 41.77], [2.08, 1.73, 41.73], [1.24, 1.74, 39.78], [2.71, 3.51, 39.95], [0.21, 3.51, 39.83], [3.71, 3.51, 38.09], [4.96, 1.74, 38.09], [2.46, 5.28, 38.09], [1.22, 1.74, 36.29], [2.47, 3.51, 36.29], [4.95, 3.51, 36.29], [3.71, 3.51, 34.5], [4.96, 1.74, 34.5], [2.46, 1.74, 34.5], [1.22, 1.74, 32.7], [2.47, 3.51, 32.7], [4.95, 3.51, 32.7], [3.71, 3.51, 30.91], [4.96, 1.74, 30.91], [2.46, 1.74, 30.91], [1.2, 1.7, 29.19], [2.5, 3.36, 29.08], [4.96, 3.6, 29.12], [3.86, 3.51, 27.34], [0.13, 1.77, 27.44], [2.73, 1.72, 26.77], [1.28, 1.92, 25.44], [2.52, 3.76, 24.96], [0.09, 3.52, 25.71], [0.87, 8.83, 43.32], [2.15, 7.05, 43.58], [4.73, 7.05, 43.65], [3.41, 7.05, 41.98], [4.55, 8.83, 41.77], [2.08, 5.28, 41.73], [1.24, 5.28, 39.78], [2.71, 7.05, 39.95], [0.21, 7.06, 39.83], [3.71, 7.06, 38.09], [4.96, 5.28, 38.09], [2.46, 8.83, 38.09], [1.22, 5.28, 36.29], [2.47, 7.06, 36.29], [4.95, 7.06, 36.29], [3.71, 7.06, 34.5], [4.96, 5.28, 34.5], [2.46, 5.28, 34.5], [1.22, 5.28, 32.7], [2.47, 7.06, 32.7], [4.95, 7.06, 32.7], [3.71, 7.06, 30.91], [4.96, 5.28, 30.91], [2.46, 5.28, 30.91], [1.23, 5.31, 29.1], [2.58, 7.01, 29.03], [0.09, 7.08, 29.21], [3.66, 7.05, 27.22], [4.95, 5.43, 27.32], [2.44, 5.07, 27.28], [1.23, 5.31, 25.56], [2.26, 7.07, 25.83], [4.79, 6.95, 25.2], [0.87, 1.73, 43.32], [2.15, 10.6, 43.58], [4.73, 10.6, 43.65], [3.41, 10.6, 41.98], [4.55, 1.73, 41.77], [2.08, 8.83, 41.73], [1.24, 8.83, 39.78], [2.71, 10.6, 39.95], [0.21, 10.6, 39.83], [3.71, 10.6, 38.09], [4.96, 8.83, 38.09], [2.46, 1.74, 38.09], [1.22, 8.83, 36.29], [2.47, 10.6, 36.29], [4.95, 10.6, 36.29], [3.71, 10.6, 34.5], [4.96, 8.83, 34.5], [2.46, 8.83, 34.5], [1.22, 8.83, 32.7], [2.47, 10.6, 32.7], [4.95, 10.6, 32.7], [3.71, 10.6, 30.91], [4.96, 8.83, 30.91], [2.46, 8.83, 30.91], [1.24, 8.83, 29.11], [2.54, 0.14, 29.07], [4.98, 10.5, 29.06], [3.84, 10.58, 27.15], [4.92, 8.68, 27.25], [2.43, 9.01, 27.41], [1.18, 8.79, 25.59], [2.91, 9.82, 25.12], [0.34, 0.09, 25.7]], "largest_force_eV_per_A": 0.031}, "run_times": ["structure search with the learned potential PET-MAD and D3 (199 atoms): 578 s on 16 vCPUs (AMD EPYC).", "r²SCAN+rVV10 potentials and edges of a bulk crystal in our DFT code, 2 runs (3 to 10 atoms): 5 to 7 s each on 16 vCPUs (AMD EPYC, Intel Xeon).", "HSE06 band edges of a bulk crystal in our DFT code, 2 runs (3 to 10 atoms): 7 to 8 s each on 16 vCPUs (AMD EPYC, Intel Xeon).", "r²SCAN+rVV10 relaxation of a slab in our DFT code, 3 runs (99 to 199 atoms): 81 to 952 s each on 16 vCPUs (AMD EPYC).", "r²SCAN+rVV10 single point of a slab in our DFT code, 3 runs (99 to 199 atoms): 56 to 200 s each on 16 vCPUs (AMD EPYC)."]}